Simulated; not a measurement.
{"formula": "BaSi2S5", "space_group": "Fd-3m", "property": "lattice thermal conductivity", "of": {"temperature_K": 300}, "method": {"name": "harmonic phonons by finite displacements in r²SCAN+rVV10", "program": "Our DFT code for the forces and phonopy 4.13 for the interpolation, with our own scripts for the force constants and sums", "known_error": "In our tests of r²SCAN, 11 of 136 crystals with a measured structure had an imaginary mode, and in 7 crystals whose lowest mode was at 20i to 73i cm⁻¹, VASP's lay within 9 cm⁻¹ of it."}, "notes": ["The remaining notes are on the crystal's structure and ground state.", "The gap in r²SCAN+rVV10 is typically 20 to 30% too narrow, by our tests."], "caution": "Some of these results are doubtful; see the notes after them.", "values": {"conductivity_W_per_m_K": null}, "structure": {"origin_choice": 2, "cell": {"a": 14.706}, "sites": [["Ba", "16c", 0, 0, 0], ["Si", "32e", 0.2928, 0.2928, 0.2928], ["S", "32e", 0.2117, 0.2117, 0.2117], ["S", "48f", 0.4548, 0.125, 0.125]], "relaxed_in": "r²SCAN+rVV10", "starting_structure": "a guess, made by putting other elements into another crystal's structure, and relaxing or resizing it with learned potentials"}, "ground_state": {"method": "r²SCAN+rVV10", "program": "our DFT code", "energy_above_hull_meV_per_atom": 0, "magnetic_order": "none"}, "notes_on_the_results": {"notes": ["No conductivity was calculated, since the Boltzmann equation needs every phonon to be real.", "There are imaginary modes at 1 of the 2 wavevectors that were calculated. The lowest calculated mode is 29i cm⁻¹ at Γ. It has 74% of its kinetic energy on Ba and 22% on S. Ba moves furthest. So the crystal would distort at 0 K, unless zero-point motion prevents it. Heat can make such a structure stable, which harmonic phonons can't show."]}, "run_times": {"this_property": ["Our DFT code, r²SCAN+rVV10 single point (32 atoms, 32 k-points): 25 s on 4 vCPUs (AMD EPYC).", "Our DFT code, r²SCAN+rVV10 single point, 16 runs: from 16 s (32 atoms, 32 k-points) to 38 s (64 atoms, 16 k-points) on 16 vCPUs (AMD EPYC), summing to 6.8 min.", "Our DFT code, r²SCAN DFPT permittivity and Born charges with their ground state (32 atoms, 16 k-points, further k-points of its own for the field's response): 19 s on 16 vCPUs (AMD EPYC).", "phonopy, phonon spectrum and thermal properties from given force constants (32 atoms): 6 s on 4 vCPUs (AMD EPYC).", "phonopy, phonon density of states from given force constants (32 atoms): 3 s on 4 vCPUs (AMD EPYC).", "Together these used 1.9 vCPU-hours."]}}